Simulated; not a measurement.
{"property": "binding of a point defect to a dislocation", "host": "Mo", "host_structure": "bcc", "dislocation": "1/2⟨111⟩ 71° mixed dislocation", "burgers_vector": "1/2⟨111⟩, 2.71 Å long", "line": "⟨111⟩", "glide_plane": "{110}", "defect": "Ge in place of Mo", "series": ["Substitutes for Mo, and its vacancy, at the 1/2⟨111⟩ 71° mixed dislocation in Mo, by defect", "Ge in place of Mo at the dislocations of Mo, by dislocation", "Substitutional Ge at the 1/2⟨111⟩ 71° mixed dislocation in bcc elements, by host"], "definition": "The defect's energy in the perfect crystal less that at its best place found at the core, each over the same cell without it, so that a positive value means attraction. The defect is defined by the atoms added and removed, and may take any shape.", "cell": "A periodic cell of 609 atoms, 8.1 Å long along the line, has two straight dislocations of opposite sign. Each lies 22 Å from the nearest other, and the cell was strained to cancel its mean normal stresses across the line, which leaves shear stresses of up to 0.6 GPa. One dislocation takes the defect.", "method": "Plane-wave PAW DFT in our DFT code, at 0 K, with no vibrations or spin–orbit coupling. Every run has a cutoff of 330 eV (the middle of its fade, and below the program's default for many elements) and Gaussian smearing of 0.25 eV. PBEsol relaxed the structures, at its own lattice. The values in r²SCAN and RPBE are single points on those, scaled to each one's own volume. Each supercell's energy follows our DFT code's search for lower electronic states, magnetic ones included. The reference is a perfect supercell of 216 atoms with the same length along the line. Forces are under 0.02 eV/Å, with the atoms over 11 Å across the line from the defect held, on a 1×1×2 k-mesh that is shifted by a quarter step. Half-shifted meshes of 2×2×8 and 3×3×8 in the two cells, run from the same moments with no new search, change PBEsol's binding by +0.09 eV, which is added to each method's value. They also decide between places within 0.08 eV.", "search": "At the core the learned potential PET-MAD made 33 relaxations, from unlike sites and from random leaps. DFT relaxed 5 structures: the lowest of those and some sites picked for their strain or bonding. The perfect crystal was searched likewise, with 1 in DFT.", "known_errors": "This kind of calculation narrowly missed its check against measurements. r²SCAN gave 9 of 13 bindings within a factor of 1.5 (median error 18%), while H in Al, N in Fe, O in Ta and Ag in Al were 36 to 70% too weak. Differences between like cases had 13 of 16 signs right, but a median error of 53%, where 50% was allowed. That covers only the hosts Al, Fe, Ni, Cu, Ag, Ta and W. In a test with embedded-atom potentials, this cell bound a vacancy 9% more strongly in W and 9% more strongly in Fe than a cell over twice as wide. In 5 DFT repeats, a line at least half as long again changed the binding by 0.015 eV (3%) on average. In 11 random cases, a search twice as wide and from another seed changed none by over 0.03 eV (3%). On nine bindings in Al, Cu, Mo and W, eight of them in smaller cells, r²SCAN in VASP differed by 0.012 eV (2%) on average, and by at most 0.035 eV (9%). On 27 in Al, Nb and Ta it differed by 0.029 eV (4%) on average, and most for Fe, whose moments differed too: by 0.12 eV (14%) in Ta, and by 0.23 eV in Nb, where our DFT code found no binding. In 58 tests of r²SCAN, PBEsol and RPBE on small cells, these settings gave forces within 0.5% of those at 600 eV with the default cores.", "binding_energy_eV": {"PBEsol": 0.86, "r²SCAN": 0.92, "RPBE": 0.83}, "agreement": "All find attraction. They span 0.09 eV, or 10% of their mean size.", "by_place": {"about": "PBEsol's binding at each unlike place that it relaxed, on the relaxations' mesh, plus the finer meshes' change of the best place's binding. So the other rows can be 0.1 eV off.", "columns": ["x from the core's middle (Å)", "y", "the clean site's volume (% over the crystal's)", "nearest atoms", "binding (eV)"], "rows": [[-1.2, -0.5, -3.4, "11 Mo at 2.47–3.04 Å", 0.86], [1.2, -0.5, -3.1, "11 Mo at 2.47–3.04 Å", 0.83], [-1.4, 1.9, 12.4, "11 Mo at 2.66–3.29 Å", 0.48], [0.0, -2.8, -4.9, "14 Mo at 2.60–3.07 Å", 0.22], [-18.5, 0.2, 0.0, "14 Mo at 2.73–3.11 Å", 0.09, "between the dislocations"]]}, "structures_in_PBEsol": {"about": "Of the main states. Atoms are given in Å from the guest, with z along the line, and at the core y normal to {110}. The crystal's nearest neighbours are 2.71 Å apart. A Löwdin charge depends on its basis, and suits only a comparison of the two places.", "clean_core": {"atoms_unlike_the_crystal's_by_common_neighbour_analysis_in_2.71_ang_of_line": {"other": 4}}, "at_the_core": {"ang_from_the_core's_middle": 1.3, "side": "the extra half-plane's (compressed)", "clean_site's_Voronoi_volume_percent_over_the_crystal's": -3.4, "nearest_atoms": "11 Mo at 2.47–3.04 Å", "ang_off_its_site": 0.06, "host_atoms_that_moved_over_0.3_bonds": 0, "Lowdin_charge_e": -0.47, "moment_added_to_the_cell_muB": 0.0, "atoms": ["Ge 0.00 0.00 0.00", "Mo 2.30 0.05 0.90", "Mo -2.34 0.16 -0.82", "Mo 1.19 -2.25 -0.89", "Mo -0.26 2.37 1.26", "Mo 0.00 -0.02 -2.70", "Mo -1.26 -2.19 0.97", "Mo 0.02 0.00 2.73", "Mo -0.30 2.34 -1.44", "Mo 2.26 0.05 -1.78", "Mo -2.29 0.16 1.89", "Mo -1.25 -2.17 -1.73", "Mo 1.18 -2.23 1.82", "Mo 2.83 2.43 -0.27", "Mo -3.10 2.50 0.25"]}, "in_the_perfect_crystal": {"nearest_atoms": "14 Mo at 2.73–3.11 Å", "ang_off_its_site": 0.0, "host_atoms_that_moved_over_0.3_bonds": 0, "Lowdin_charge_e": -0.48, "moment_added_to_the_cell_muB": 0.0, "atoms": ["Ge 0.00 0.00 0.00", "Mo -2.57 0.00 -0.91", "Mo 2.57 0.00 0.91", "Mo -1.29 -2.23 0.92", "Mo 1.29 2.23 -0.92", "Mo 0.00 0.00 -2.73", "Mo 1.29 -2.23 -0.92", "Mo 0.00 0.00 2.74", "Mo -1.29 2.23 0.92", "Mo -1.27 -2.19 -1.79", "Mo 1.26 -2.19 1.79", "Mo -1.26 2.19 -1.79", "Mo 1.27 2.19 1.79", "Mo 2.53 0.00 -1.80", "Mo -2.53 0.00 1.80"]}}, "run_times": ["PBEsol relaxation of the host alone in the dipole's cell, with a search for lower electronic states, in our DFT code (609 atoms): 175 s on one H200.", "a search of a defect's sites and shapes, with the learned potential PET-MAD, 2 runs (216 to 609 atoms): 91 to 127 s each on 16 vCPUs (AMD EPYC).", "PBEsol relaxation of the defect in the dipole's cell, with a search for lower electronic states, in our DFT code, 5 runs (609 atoms): 162 to 173 s each on one H100.", "PBEsol single point of the host alone in the dipole's cell, on a finer mesh, in our DFT code (609 atoms): 94 s on one H100.", "PBEsol single point of the defect in the dipole's cell, on a finer mesh, in our DFT code, 2 runs (609 atoms): 165 to 169 s each on one H100.", "r²SCAN single point of the defect in the dipole's cell, with a search for lower electronic states, in our DFT code (609 atoms): 268 s on one H100.", "r²SCAN single point of the host alone in the dipole's cell, with a search for lower electronic states, in our DFT code (609 atoms): 256 s on one H100.", "RPBE single point of the defect in the dipole's cell, with a search for lower electronic states, in our DFT code (609 atoms): 145 s on one H100.", "RPBE single point of the host alone in the dipole's cell, with a search for lower electronic states, in our DFT code (609 atoms): 140 s on one H200.", "PBEsol relaxation of the host alone in the perfect supercell, with a search for lower electronic states, in our DFT code (216 atoms): 694 s on 16 vCPUs (AMD EPYC).", "PBEsol relaxation of the defect in the perfect supercell, with a search for lower electronic states, in our DFT code (216 atoms): 993 s on 16 vCPUs (AMD EPYC).", "PBEsol single point of the host alone in the perfect supercell, on a finer mesh, in our DFT code (216 atoms): 24 s on one H100.", "PBEsol single point of the defect in the perfect supercell, on a finer mesh, in our DFT code (216 atoms): 26 s on one H100.", "r²SCAN single point of the defect in the perfect supercell, with a search for lower electronic states, in our DFT code (216 atoms): 2,063 s on 16 vCPUs (AMD EPYC).", "r²SCAN single point of the host alone in the perfect supercell, with a search for lower electronic states, in our DFT code (216 atoms): 1,395 s on 16 vCPUs (AMD EPYC).", "RPBE single point of the defect in the perfect supercell, with a search for lower electronic states, in our DFT code (216 atoms): 1,056 s on 16 vCPUs (AMD EPYC).", "RPBE single point of the host alone in the perfect supercell, with a search for lower electronic states, in our DFT code (216 atoms): 748 s on 16 vCPUs (AMD EPYC)."]}